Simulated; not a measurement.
{"material": "P-6m2 LiPd(10-11) on P-3m1 MgI₂(0001)", "family": "metals on semiconductors and insulators", "design": {"substrate": "MgI2", "film": "LiPd", "fit": 1}, "method": "One abrupt interface between two stoichiometric slabs in vacuum, at 0 K, with the film strained to the substrate. Indices are on the axes of each space group's standard setting. Each crystal was relaxed beforehand in r²SCAN+rVV10 in VASP. The learned potential PET-MAD ranked its faces and endings, and with D3 chose the arrangement, and but for magnetic metals and some other magnets set the film's thinning and inner displacements and each slab's far face, which DFT holds as they are. r²SCAN+rVV10 in our DFT code (PAW, 480 eV, dipole correction) relaxed up to 6 Å on each side of the interface, and the same atoms of each slab alone, for up to three pairs of endings. The values are those of the pair with the highest work of separation less the cost of its two cuts, which is the potential's less what the bare slabs gain in DFT. Band edges are those of the unstrained bulk crystals in HSE06, plus any spin–orbit shift from r²SCAN in VASP, lined up by the atoms' potentials in each slab's middle, and followed to the interface along any field there.", "check_against_measurements": {"summary": "The barriers were compared with published measurements on 249 pairs, whatever face was measured and with a pair's two barriers related by its measured gap, and were 0.45 eV off for electrons and 0.53 for holes (root mean square), with the largest misses on wide gaps. Their differences between two substrates under one metal beat predicting none, though for electrons only narrowly without the gaps of over 5 eV, but those between two metals on one substrate didn't: they were 0.44 eV off against 0.38, though 70% of those measured at 0.2 eV or more had the right sign. The works were compared with those of 62 pairs, mostly from liquid drops on ceramics or glass and then raised by 28% (the median by which the solid metals' calculated surface energies exceed their liquids' measured surface tensions), and were 0.76 J/m² too high on average, most of all on nitrides, SiC and diamond, and their differences were worse than predicting none (1.04 against 0.54 J/m²). The dipole is unchecked. Where two metals' barriers were calculated to differ by 0.65 eV or more, the measured difference was typically a third of that, so a ranking of metals is the calculation's, and may not hold in real contacts. The 25 electron barriers that were calculated at 0.6 eV or less, with 1.5 eV or more for holes, were 0.5 eV too low on average. About a fifth of the library was added after this comparison: most of its magnets, ordered alloys and semimetals, every crystal of over 24 atoms, and those with Pr, Nd or a noble gas. Eleven electron barriers with those metals, seven of them Cr's, were then 0.77 eV off, or 0.43 without Cr on BN, which was 2.2 eV too low. Three more were stopped unfinished.", "properties": {"electron barrier": {"bar": "missed, with an error in a change of substrate of 0.63 eV, against a bar of 0.40 and 1.31 for predicting no change", "least_change_taken_as_resolved": "0.65 eV"}, "hole barrier": {"bar": "missed, with an error in a change of substrate of 0.80 eV, against a bar of 0.40 and 1.71 for predicting no change", "least_change_taken_as_resolved": "0.8 eV"}}, "failed": {"a barrier's change between two metals on one substrate": "an error of 0.44 eV, against a bar of 0.40 and 0.38 for predicting no change", "work of separation": "an error in a change of 1.04 J/m², against a bar of 0.45 and 0.54 for predicting no change"}}, "known_limit": "Against measurements of liquid metals on crystals with a gap, this method's works of separation did worse than predicting no change. They are those of ideal, clean faces, and can be many times the measured ones, above all on diamond, SiC and nitrides.", "warnings": ["Nothing tests how far the two crystals would react in time, or whether this interface could be grown. Other faces, endings or oxygen contents can give very different values."], "substrate": {"formula": "MgI2", "space_group": "P-3m1", "lattice_lengths_A": [4.155, 4.155, 6.869], "face": "(0001)", "cells_in_the_ending": 1, "outer_planes_before_relaxing": "I, Mg at 1.7 Å", "on_the_relaxed_bare_face": "each element's outermost atom lies at a depth of 0.0 Å for I and 1.7 Å for Mg", "hse06_gap_eV": 4.14, "r2scan_rvv10_gap_without_spin_orbit_coupling_eV": 4.08, "spin_orbit_coupling_included": true, "bare_ionisation_energy_eV": 6.64, "bare_electron_affinity_eV": 2.5}, "film": {"formula": "LiPd", "space_group": "P-6m2", "lattice_lengths_A": [2.76, 2.76, 4.127], "face": "(10-11)", "cells_in_the_ending": 1, "outer_planes_before_relaxing": "Li, Pd at 0.3 Å, Li at 2.1 Å, Pd at 2.4 Å", "on_the_relaxed_bare_face": "each element's outermost atom lies at a depth of 0.0 Å for Li and 0.6 Å for Pd", "note": "The lattice lengths are the unstrained crystal's, and the bare levels the strained film's.", "bare_work_function_eV": 3.67}, "fit": "8 cells of LiPd(10-11) on 7 of MgI₂(0001), with [1-210] along [5-4-10], in 104.7 Å² and 159 atoms; the film is strained by −0.2% and −0.4% in the plane and +0.4% along its normal", "values": {"electron_barrier_eV": 0.44, "hole_barrier_eV": 3.69, "work_of_separation_J_per_m2": 0.3, "shortest_distance_across_A": 2.85, "interface_dipole_eV": 0.73}, "standard_errors": {}, "definitions": {"electron_barrier_eV": "The substrate's conduction edge less the Fermi level.", "hole_barrier_eV": "The Fermi level less the substrate's valence edge.", "work_of_separation_J_per_m2": "The energy to part the interface into two relaxed slabs, with the film still strained.", "shortest_distance_across_A": "The shortest distance between an atom of the substrate and one of the film.", "interface_dipole_eV": "How far joining raises the film's levels against the substrate's, from where a common vacuum level puts them."}, "search": ["the learned potential PET-MAD, with D3's dispersion, relaxed 32 placings, and has a work of separation of 0.55 J/m² for this one", "MgI₂ ends, before relaxing and in one cell of its face, in I, Mg at 1.7 Å", "LiPd ends, before relaxing and in one cell of its face, in Li, Pd at 0.3 Å, Li at 2.1 Å, Pd at 2.4 Å"], "other_endings": [], "bonding": "shortest distance across 2.85 Å (Li–I, the film's atom first); contacts within 1.17 times their covalent radii and 0.7 Å of both atoms' shortest: Li–I 5.7 per nm² at 2.85–3.08 Å, Pd–I 2.9 per nm² at 3.01–3.20 Å", "structure": {"cell_A": [[-2.078, 10.796, 0.0], [-8.311, -7.197, 0.0], [0.0, 0.0, 43.2]], "symbols": "I Mg I I Mg I I Mg I I Mg I I Mg I I Mg I I Mg I I Mg I I Mg I I Mg I I Mg I I Mg I I Mg I I Mg I I Mg I I Mg I I Mg I I Mg I I Mg I I Mg I I Mg I Pd Li Pd Li Pd Li Pd Li Pd Li Pd Li Pd Li Pd Li Pd Li Pd Li Pd Li Pd Li Pd Li Pd Li Pd Li Pd Li Pd Li Pd Li Pd Li Pd Li Pd Li Pd Li Pd Li Pd Li Pd Li Pd Li Pd Li Pd Li Pd Li Pd Li Pd Li Pd Li Pd Li Pd Li Pd Li Pd Li Pd Li Pd Li Pd Li Pd Li Pd Li Pd Li Pd Li Pd Li Pd Li Pd Li Pd Li Pd Li", "substrate_atoms": 63, "positions_from_the_learned_potential_A": [[-4.16, -2.4, 6.58], [-6.24, -3.6, 8.24], [-6.24, -1.2, 9.9], [-4.16, -2.4, 13.42], [-6.23, -3.6, 15.08], [-6.23, -1.2, 16.75], [-4.16, -2.43, 20.19], [-6.24, -3.62, 21.81], [-6.22, -1.2, 23.47], [-6.24, 1.2, 6.58], [-8.32, -0.01, 8.24], [-8.32, 2.39, 9.9], [-6.23, 1.2, 13.42], [-8.31, 0.0, 15.08], [-8.31, 2.4, 16.75], [-6.21, 1.21, 20.2], [-8.3, -0.04, 21.75], [-8.31, 2.41, 23.47], [-2.08, 1.2, 6.58], [-4.16, -0.01, 8.24], [-4.16, 2.39, 9.9], [-2.08, 1.2, 13.42], [-4.16, 0.0, 15.08], [-4.16, 2.4, 16.75], [-2.05, 1.22, 20.21], [-4.14, -0.01, 21.74], [-4.15, 2.4, 23.52], [-4.16, 4.79, 6.58], [-6.24, 3.59, 8.24], [-6.24, 5.99, 9.9], [-4.16, 4.8, 13.42], [-6.23, 3.6, 15.08], [-6.23, 6.0, 16.75], [-4.14, 4.78, 20.19], [-6.22, 3.63, 21.8], [-6.21, 5.98, 23.57], [-8.31, 4.79, 6.58], [-2.08, 10.79, 8.24], [-8.32, -4.8, 9.9], [-8.31, 4.8, 13.42], [0.0, 0.0, 15.08], [-8.31, -4.8, 16.75], [-8.3, 4.8, 20.2], [-8.3, -7.17, 21.78], [-8.31, -4.8, 23.58], [-8.31, -2.4, 6.58], [-2.08, 3.59, 8.24], [-2.08, 5.99, 9.9], [-8.31, -2.4, 13.42], [-2.08, 3.6, 15.08], [-2.08, 6.0, 16.75], [-8.31, -2.43, 20.19], [-2.07, 3.62, 21.82], [-2.06, 5.99, 23.56], [-2.08, 8.39, 6.58], [-4.16, 7.19, 8.24], [-2.08, -1.2, 9.9], [-2.08, 8.4, 13.42], [-4.16, 7.2, 15.08], [-2.08, -1.2, 16.75], [-2.07, 8.39, 20.21], [-4.15, 7.15, 21.79], [-2.08, -1.19, 23.46], [-7.82, 5.33, 36.62], [-5.34, 5.8, 36.62], [-4.76, -3.88, 34.65], [-4.36, 7.38, 34.38], [-5.39, 5.79, 32.6], [-5.72, -4.08, 32.3], [-4.45, 7.37, 30.56], [-6.34, 5.61, 30.22], [-5.85, -4.09, 28.49], [-5.4, 7.21, 28.18], [-6.46, 5.62, 26.42], [-6.75, -4.2, 26.05], [-7.3, 2.63, 36.62], [-4.82, 3.1, 36.62], [-6.32, 4.21, 34.65], [-3.84, 4.68, 34.38], [-4.87, 3.09, 32.6], [-7.28, 4.02, 32.3], [-3.92, 4.67, 30.55], [-5.82, 2.92, 30.22], [-7.39, 4.02, 28.47], [-4.87, 4.53, 28.17], [-5.89, 2.91, 26.49], [-8.33, 3.86, 26.02], [-2.89, 4.88, 36.62], [-8.71, -1.85, 36.62], [-1.91, 6.46, 34.65], [-7.74, -0.27, 34.38], [-8.77, -1.86, 32.6], [-2.86, 6.27, 32.3], [-7.82, -0.27, 30.56], [-1.41, 5.16, 30.22], [-3.0, 6.25, 28.5], [-8.77, -0.46, 28.19], [-1.51, 5.14, 26.45], [-3.91, 6.07, 26.03], [-6.79, -0.07, 36.62], [-4.3, 0.4, 36.62], [-5.8, 1.51, 34.65], [-3.32, 1.98, 34.38], [-4.35, 0.39, 32.6], [-6.76, 1.32, 32.3], [-3.4, 1.98, 30.55], [-5.3, 0.22, 30.23], [-6.89, 1.32, 28.51], [-4.35, 1.82, 28.18], [-5.4, 0.22, 26.52], [-7.81, 1.19, 26.06], [-2.37, 2.18, 36.62], [-8.19, -4.55, 36.62], [-1.39, 3.76, 34.65], [-7.22, -2.96, 34.38], [-8.25, -4.56, 32.6], [-2.34, 3.57, 32.3], [-7.31, -2.98, 30.56], [-0.88, 2.45, 30.22], [-2.45, 3.56, 28.48], [-8.25, -3.15, 28.17], [-0.96, 2.43, 26.43], [-3.36, 3.35, 26.09], [-6.27, -2.77, 36.62], [-3.78, -2.3, 36.62], [-5.28, -1.18, 34.65], [-2.8, -0.72, 34.38], [-3.83, -2.31, 32.6], [-6.24, -1.38, 32.3], [-2.89, -0.72, 30.56], [-4.78, -2.48, 30.23], [-6.38, -1.39, 28.52], [-3.83, -0.86, 28.19], [-4.87, -2.46, 26.52], [-7.3, -1.5, 26.1], [-1.85, -0.52, 36.62], [-9.75, 3.55, 36.62], [-0.87, 1.06, 34.65], [-6.7, -5.66, 34.38], [-9.81, 3.54, 32.6], [-1.82, 0.87, 32.3], [-6.78, -5.67, 30.55], [-0.37, -0.23, 30.22], [-1.95, 0.87, 28.48], [-7.72, -5.85, 28.17], [-0.45, -0.27, 26.52], [-2.87, 0.65, 25.96], [-3.41, 7.57, 36.62], [-9.23, 0.85, 36.62], [-2.43, 9.16, 34.65], [-8.26, 2.43, 34.38], [-9.29, 0.84, 32.6], [-3.38, 8.97, 32.3], [-8.34, 2.43, 30.56], [-1.92, 7.86, 30.23], [-3.51, 8.95, 28.53], [-9.27, 2.26, 28.19], [-2.02, 7.84, 26.53], [-2.35, -2.02, 26.12]], "relaxed_positions_A": [[-4.16, -2.4, 6.58], [-6.24, -3.6, 8.24], [-6.24, -1.2, 9.9], [-4.16, -2.4, 13.42], [-6.23, -3.6, 15.08], [-6.23, -1.2, 16.75], [-4.16, -2.42, 20.15], [-6.24, -3.63, 21.8], [-6.23, -1.2, 23.45], [-6.24, 1.2, 6.58], [-8.32, -0.01, 8.24], [-8.32, 2.39, 9.9], [-6.23, 1.2, 13.42], [-8.31, 0.0, 15.08], [-8.31, 2.4, 16.75], [-6.22, 1.2, 20.15], [-8.31, -0.05, 21.77], [-8.28, 2.4, 23.44], [-2.08, 1.2, 6.58], [-4.16, -0.01, 8.24], [-4.16, 2.39, 9.9], [-2.08, 1.2, 13.42], [-4.16, 0.0, 15.08], [-4.16, 2.4, 16.75], [-2.06, 1.19, 20.13], [-4.14, -0.01, 21.76], [-4.14, 2.38, 23.45], [-4.16, 4.79, 6.58], [-6.24, 3.59, 8.24], [-6.24, 5.99, 9.9], [-4.16, 4.8, 13.42], [-6.23, 3.6, 15.08], [-6.23, 6.0, 16.75], [-4.16, 4.78, 20.11], [-6.22, 3.63, 21.79], [-6.25, 5.97, 23.52], [-8.31, 4.79, 6.58], [-2.08, 10.79, 8.24], [-8.32, -4.8, 9.9], [-8.31, 4.8, 13.42], [0.0, 0.0, 15.08], [-8.31, -4.8, 16.75], [-8.31, 4.79, 20.12], [-8.29, -7.17, 21.78], [-8.32, -4.81, 23.5], [-8.31, -2.4, 6.58], [-2.08, 3.59, 8.24], [-2.08, 5.99, 9.9], [-8.31, -2.4, 13.42], [-2.08, 3.6, 15.08], [-2.08, 6.0, 16.75], [-8.32, -2.42, 20.12], [-2.08, 3.61, 21.78], [-2.09, 5.97, 23.5], [-2.08, 8.39, 6.58], [-4.16, 7.19, 8.24], [-2.08, -1.2, 9.9], [-2.08, 8.4, 13.42], [-4.16, 7.2, 15.08], [-2.08, -1.2, 16.75], [-2.07, 8.39, 20.16], [-4.16, 7.14, 21.8], [-2.06, -1.19, 23.44], [-7.8, 5.35, 36.73], [-5.31, 5.82, 36.73], [-4.74, -3.86, 34.76], [-4.34, 7.4, 34.49], [-5.37, 5.81, 32.71], [-5.7, -4.05, 32.41], [-4.44, 7.38, 30.66], [-6.33, 5.62, 30.31], [-5.85, -4.08, 28.57], [-5.38, 7.2, 28.26], [-6.45, 5.62, 26.51], [-6.78, -4.22, 26.09], [-7.28, 2.65, 36.73], [-4.79, 3.12, 36.73], [-6.3, 4.24, 34.76], [-3.82, 4.7, 34.49], [-4.85, 3.11, 32.71], [-7.26, 4.04, 32.41], [-3.92, 4.68, 30.65], [-5.81, 2.93, 30.3], [-7.4, 4.03, 28.56], [-4.86, 4.51, 28.24], [-5.91, 2.9, 26.59], [-8.34, 3.83, 26.08], [-2.87, 4.9, 36.73], [-8.69, -1.83, 36.73], [-1.88, 6.48, 34.76], [-7.71, -0.24, 34.49], [-8.75, -1.84, 32.71], [-2.84, 6.29, 32.41], [-7.82, -0.26, 30.66], [-1.4, 5.17, 30.31], [-3.0, 6.26, 28.58], [-8.75, -0.44, 28.26], [-1.49, 5.16, 26.55], [-3.9, 6.08, 26.1], [-6.76, -0.05, 36.73], [-4.27, 0.42, 36.73], [-5.78, 1.54, 34.76], [-3.3, 2.01, 34.49], [-4.33, 0.41, 32.71], [-6.74, 1.34, 32.41], [-3.4, 1.99, 30.65], [-5.29, 0.23, 30.31], [-6.9, 1.32, 28.58], [-4.33, 1.81, 28.25], [-5.39, 0.21, 26.6], [-7.81, 1.16, 26.09], [-2.35, 2.2, 36.73], [-8.17, -4.53, 36.73], [-1.36, 3.79, 34.76], [-7.19, -2.94, 34.49], [-8.23, -4.54, 32.71], [-2.32, 3.59, 32.41], [-7.3, -2.96, 30.65], [-0.88, 2.47, 30.3], [-2.47, 3.57, 28.56], [-8.24, -3.14, 28.24], [-0.98, 2.44, 26.54], [-3.39, 3.36, 26.1], [-6.24, -2.75, 36.73], [-3.76, -2.28, 36.73], [-5.26, -1.16, 34.76], [-2.78, -0.69, 34.49], [-3.81, -2.29, 32.71], [-6.22, -1.36, 32.41], [-2.88, -0.71, 30.66], [-4.77, -2.48, 30.31], [-6.37, -1.38, 28.6], [-3.81, -0.88, 28.27], [-4.87, -2.47, 26.6], [-7.29, -1.52, 26.14], [-1.83, -0.5, 36.73], [-9.73, 3.57, 36.73], [-0.84, 1.09, 34.76], [-6.68, -5.64, 34.49], [-9.78, 3.56, 32.71], [-1.8, 0.89, 32.41], [-6.78, -5.66, 30.65], [-0.36, -0.22, 30.31], [-1.96, 0.88, 28.57], [-7.71, -5.84, 28.24], [-0.45, -0.26, 26.59], [-2.88, 0.65, 26.04], [-3.39, 7.6, 36.73], [-9.21, 0.87, 36.73], [-2.4, 9.18, 34.76], [-8.23, 2.46, 34.49], [-9.26, 0.86, 32.71], [-3.36, 8.99, 32.41], [-8.34, 2.45, 30.65], [-1.91, 7.87, 30.31], [-3.52, 8.96, 28.6], [-9.26, 2.27, 28.26], [-2.01, 7.86, 26.61], [-2.35, -2.02, 26.15]], "largest_force_eV_per_A": 0.024}, "run_times": ["structure search with the learned potential PET-MAD and D3 (159 atoms): 131 s on 16 vCPUs (Intel Xeon).", "r²SCAN+rVV10 potentials and edges of a bulk crystal in our DFT code (3 atoms): 5 s on 16 vCPUs (AMD EPYC).", "HSE06 band edges of a bulk crystal in our DFT code (3 atoms): 6 s on 16 vCPUs (AMD EPYC).", "r²SCAN+rVV10 relaxation of a slab in our DFT code, 3 runs (63 to 159 atoms): 41 to 427 s each on 16 vCPUs (AMD EPYC, Intel Xeon).", "r²SCAN+rVV10 single point of a slab in our DFT code, 3 runs (63 to 159 atoms): 55 to 461 s each on 16 vCPUs (AMD EPYC, Intel Xeon)."]}